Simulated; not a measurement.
{"material": "R-3c Al₂O₃(0001) on P6₃/mmc GaSe(0001)", "family": "junctions of semiconductors and insulators", "design": {"substrate": "GaSe P6_3/mmc", "film": "Al2O3", "fit": 1}, "method": "One abrupt interface between two stoichiometric slabs in vacuum, at 0 K, with the film strained to the substrate. Each crystal was relaxed beforehand in r²SCAN+rVV10 in VASP. The learned potential PET-MAD ranked its faces and endings, and with D3 chose the arrangement, and but for a ferromagnet set the film's thinning and inner displacements and each slab's far face, which DFT holds as they are. r²SCAN+rVV10 in our DFT code (PAW, 480 eV, dipole correction) relaxed up to 6 Å on each side of the interface, and the same atoms of each slab alone, for up to three pairs of endings. The values are those of the pair with the highest work of separation less what its two cuts cost in the potential. Band edges are those of the unstrained bulk crystals in HSE06, plus any spin–orbit shift from r²SCAN in VASP, lined up by the atoms' potentials in each slab's middle, and followed to the interface along any field there.", "check_against_measurements": {"summary": "The valence offsets were compared with published measurements on 103 pairs, whatever face was measured, and the conduction offsets on 40, many of them derived from measured gaps. They were 0.91 and 0.93 eV off (root mean square). Half of the valence offsets were within 0.38 eV, but 19 missed by over 1 eV, and the worst by 3.9 eV. Sorted afterwards, those with a face that is said to be made neutral by a partly filled plane, or with a warning of a field, did no better than predicting no change, and those with a gap of over 6 eV were about 1.2 eV off. The work and the dipole are unchecked. About a fifth of the library was added after this comparison: most of its magnets, ordered alloys and semimetals, every crystal of over 24 atoms, and those with Pr, Nd or a noble gas.", "properties": {"valence offset": {"bar": "missed, with a mean error in a change of 0.92 eV, against a bar of 0.35 and 1.76 for predicting no change", "least_change_taken_as_resolved": "0.95 eV"}, "conduction offset": {"bar": "missed, with a mean error in a change of 0.70 eV, against a bar of 0.35 and 1.42 for predicting no change", "least_change_taken_as_resolved": "0.95 eV"}}}, "known_limit": "Our DFT code often warns that a k-mesh, which is shifted off Γ, lacks the crystal's symmetry. For 107 bulk crystals with that warning, the HSE06 gaps were within 0.1 eV of VASP's. Its effect on the slabs is untested.", "warnings": ["Nothing tests whether the two crystals would react, or whether this interface could be grown. Other faces, endings or oxygen contents can give very different values."], "substrate": {"formula": "GaSe", "space_group": "P6_3/mmc", "lattice_lengths_A": [3.757, 3.757, 16.024], "face": "(0001)", "cells_in_the_ending": 1, "outer_planes_before_relaxing": "Se, Ga at 1.2 Å", "hse06_gap_eV": 1.79, "spin_orbit_coupling_included": true, "bare_ionisation_energy_eV": 5.44, "bare_electron_affinity_eV": 3.64}, "film": {"formula": "Al2O3", "space_group": "R-3c", "lattice_lengths_A": [4.749, 4.749, 12.952], "face": "(0001)", "cells_in_the_ending": 1, "outer_planes_before_relaxing": "Al, O₃ at 0.8 Å, Al at 1.7 Å, Al at 2.2 Å", "hse06_gap_eV": 8.2, "spin_orbit_coupling_included": false, "bare_ionisation_energy_eV": 8.32, "bare_electron_affinity_eV": 0.13}, "fit": "4 cells of Al₂O₃(0001) on 7 of GaSe(0001), with [1-210] along [5-4-10], in 85.6 Å² and 244 atoms; the film is strained by +4.7% and +4.7% in the plane and −2.0% along its normal", "values": {"valence_offset_eV": -2.32, "conduction_offset_eV": 4.08, "work_of_separation_J_per_m2": 0.33, "shortest_distance_across_A": 2.92, "interface_dipole_eV": 0.57, "alignment": "straddling (type I), with the lower conduction edge in GaSe and the higher valence edge in GaSe"}, "standard_errors": {}, "definitions": {"valence_offset_eV": "The film's valence edge less the substrate's.", "conduction_offset_eV": "The film's conduction edge less the substrate's.", "work_of_separation_J_per_m2": "The energy to part the interface into two relaxed slabs, with the film still strained.", "shortest_distance_across_A": "The shortest distance between an atom of the substrate and one of the film.", "interface_dipole_eV": "How far joining raises the film's levels against the substrate's, from where a common vacuum level puts them."}, "search": ["the learned potential PET-MAD, with D3's dispersion, relaxed 32 placings, and has a work of separation of 0.38 J/m² for this one", "GaSe ends, before relaxing and in one cell of its face, in Se, Ga at 1.2 Å", "Al₂O₃ ends, before relaxing and in one cell of its face, in Al, O₃ at 0.8 Å, Al at 1.7 Å, Al at 2.2 Å"], "other_endings": [], "bonding": "shortest distance across 2.92 Å (Al–Se, the film's atom first); contacts within 1.17 times their covalent radii and 0.7 Å of both atoms' shortest: none", "structure": {"cell_A": [[-1.879, 9.762, 0.0], [-7.515, -6.508, 0.0], [0.0, 0.0, 51.84]], "symbols": "Se Ga Ga Se Se Ga Ga Se Se Ga Ga Se Se Ga Ga Se Se Ga Ga Se Se Ga Ga Se Se Ga Ga Se Se Ga Ga Se Se Ga Ga Se Se Ga Ga Se Se Ga Ga Se Se Ga Ga Se Se Ga Ga Se Se Ga Ga Se Se Ga Ga Se Se Ga Ga Se Se Ga Ga Se Se Ga Ga Se Se Ga Ga Se Se Ga Ga Se Se Ga Ga Se Al O O O Al Al O O O Al Al O O O Al Al O O O Al Al O O O Al Al O O O Al Al O O O Al Al O O O Al Al O O O Al Al O O O Al Al O O O Al Al O O O Al Al O O O Al Al O O O Al Al O O O Al Al O O O Al Al O O O Al Al O O O Al Al O O O Al Al O O O Al Al O O O Al Al O O O Al Al O O O Al Al O O O Al Al O O O Al Al O O O Al Al O O O Al Al O O O Al Al O O O Al Al O O O Al Al O O O Al Al O O O Al", "substrate_atoms": 84, "positions_from_the_learned_potential_A": [[-5.64, -1.08, 6.58], [-3.76, -2.17, 7.74], [-3.76, -2.17, 10.18], [-5.64, -1.08, 11.34], [-3.76, -2.17, 14.6], [-5.64, -1.08, 15.76], [-5.64, -1.08, 18.19], [-3.76, -2.17, 19.35], [-5.64, -1.08, 22.61], [-3.76, -2.17, 23.77], [-3.72, -2.2, 26.22], [-5.7, -1.15, 27.36], [-7.52, 2.17, 6.58], [-5.64, 1.09, 7.74], [-5.64, 1.08, 10.18], [-7.52, 2.17, 11.34], [-5.64, 1.08, 14.6], [-7.52, 2.17, 15.76], [-7.52, 2.17, 18.19], [-5.64, 1.08, 19.35], [-7.52, 2.17, 22.61], [-5.64, 1.08, 23.8], [-5.62, 1.07, 26.29], [-7.52, 2.25, 27.36], [-3.76, 2.17, 6.58], [-1.88, 1.09, 7.74], [-1.88, 1.08, 10.18], [-3.76, 2.17, 11.34], [-1.88, 1.08, 14.6], [-3.76, 2.17, 15.76], [-3.76, 2.17, 18.19], [-1.88, 1.08, 19.35], [-3.76, 2.17, 22.61], [-1.88, 1.08, 23.75], [-1.83, 1.03, 26.17], [-3.67, 2.13, 27.36], [-5.64, 5.43, 6.58], [-3.76, 4.34, 7.74], [-3.76, 4.34, 10.18], [-5.64, 5.42, 11.34], [-3.76, 4.34, 14.6], [-5.64, 5.42, 15.76], [-5.64, 5.42, 18.19], [-3.76, 4.34, 19.35], [-5.64, 5.42, 22.61], [-3.76, 4.33, 23.77], [-3.75, 4.36, 26.22], [-5.62, 5.41, 27.39], [-7.52, -4.34, 6.58], [-7.52, 4.34, 7.74], [-7.51, 4.34, 10.18], [-7.52, -4.34, 11.34], [-7.52, 4.34, 14.6], [-7.52, -4.34, 15.76], [-7.52, -4.34, 18.19], [-7.52, 4.34, 19.35], [-7.52, -4.34, 22.61], [-7.51, 4.34, 23.75], [-7.49, 4.4, 26.17], [-7.51, -4.35, 27.34], [-1.88, 5.43, 6.58], [-7.52, -2.17, 7.74], [-7.51, -2.17, 10.18], [-1.88, 5.42, 11.34], [-7.52, -2.17, 14.6], [-1.88, 5.42, 15.76], [-1.88, 5.42, 18.19], [-7.52, -2.17, 19.35], [-1.88, 5.42, 22.61], [-7.52, -2.17, 23.75], [-7.57, -2.2, 26.17], [-1.88, 5.42, 27.38], [-1.88, -1.08, 6.58], [-1.88, 7.6, 7.74], [-1.88, 7.59, 10.18], [-1.88, -1.08, 11.34], [-1.88, 7.59, 14.6], [-1.88, -1.08, 15.76], [-1.88, -1.08, 18.19], [-1.88, 7.59, 19.35], [-1.88, -1.08, 22.61], [-1.87, 7.6, 23.77], [-1.91, 7.57, 26.22], [-1.88, -1.1, 27.38], [-6.53, -1.71, 45.26], [-4.89, -2.23, 45.17], [-7.8, -2.87, 45.17], [-5.95, -4.91, 45.17], [-4.65, -3.88, 44.37], [-8.41, 0.46, 44.08], [-3.48, -2.88, 43.09], [-6.25, 4.37, 43.09], [-6.1, -3.36, 43.09], [-6.53, -1.71, 42.23], [-4.65, -3.88, 41.75], [-7.67, -2.7, 40.94], [-6.81, -0.23, 40.94], [-5.1, -2.2, 40.94], [-7.46, -4.42, 40.15], [-6.53, -1.71, 39.62], [-6.32, -3.43, 38.83], [-8.12, -1.02, 38.83], [-6.07, 4.21, 38.83], [-4.65, -3.88, 38.03], [-3.71, -1.17, 37.51], [-5.79, -4.87, 36.71], [-4.93, -2.39, 36.71], [-5.1, 5.39, 36.71], [-6.53, -1.71, 35.92], [-4.65, -3.88, 35.39], [-5.38, -0.72, 34.6], [-6.24, -3.19, 34.6], [-7.95, -1.21, 34.6], [-7.46, -4.42, 33.77], [-6.53, -1.71, 33.28], [-4.87, -2.17, 32.47], [-7.76, -2.92, 32.45], [-6.02, -4.91, 32.45], [-4.67, -3.87, 31.45], [-3.71, -1.16, 31.19], [-3.48, -2.8, 30.36], [-6.22, 4.3, 30.37], [-6.17, -3.37, 30.35], [-6.49, -1.68, 30.1], [-3.71, 6.43, 45.26], [-2.07, 5.9, 45.17], [-4.98, 5.27, 45.17], [-3.14, 3.23, 45.17], [-1.83, 4.26, 44.37], [-3.71, -1.16, 44.08], [-8.17, -1.26, 43.09], [-1.55, 2.75, 43.09], [-3.28, 4.78, 43.09], [-3.71, 6.43, 42.23], [-1.83, 4.26, 41.75], [-4.85, 5.44, 40.94], [-3.99, 7.91, 40.94], [-2.28, 5.93, 40.94], [-4.65, 3.72, 40.15], [-3.71, 6.43, 39.62], [-3.51, 4.71, 38.83], [-3.42, -2.65, 38.83], [-1.38, 2.58, 38.83], [-1.83, 4.26, 38.03], [-8.4, 0.46, 37.51], [-2.97, 3.27, 36.71], [-2.11, 5.74, 36.71], [-7.92, -2.74, 36.71], [-3.71, 6.43, 35.92], [-1.83, 4.26, 35.39], [-2.57, 7.42, 34.6], [-3.42, 4.94, 34.6], [-5.14, 6.92, 34.6], [-4.64, 3.7, 33.78], [-3.71, 6.43, 33.33], [-2.09, 5.97, 32.42], [-4.92, 5.25, 32.43], [-3.2, 3.21, 32.47], [-1.83, 4.24, 31.45], [-8.4, 0.46, 31.18], [-8.14, -1.19, 30.37], [-1.51, 2.69, 30.35], [-3.35, 4.73, 30.36], [-3.71, 6.43, 30.43], [-2.77, 1.55, 45.26], [-1.13, 1.02, 45.17], [-4.04, 0.39, 45.17], [-2.2, -1.65, 45.17], [-0.89, -0.62, 44.37], [-4.65, 3.72, 44.08], [-7.23, -6.14, 43.09], [-2.49, 7.63, 43.09], [-2.34, -0.1, 43.09], [-2.77, 1.55, 42.23], [-0.89, -0.62, 41.75], [-3.91, 0.56, 40.94], [-3.05, 3.03, 40.94], [-1.34, 1.05, 40.94], [-3.71, -1.17, 40.15], [-2.77, 1.55, 39.62], [-2.57, -0.18, 38.83], [-4.36, 2.23, 38.83], [-2.32, 7.46, 38.83], [-0.89, -0.62, 38.03], [-7.46, -4.42, 37.51], [-2.03, -1.61, 36.71], [-1.18, 0.86, 36.71], [-8.86, 2.14, 36.71], [-2.77, 1.55, 35.92], [-0.89, -0.62, 35.39], [-1.63, 2.54, 34.6], [-2.48, 0.06, 34.6], [-4.2, 2.04, 34.6], [-3.72, -1.16, 33.79], [-2.76, 1.54, 33.29], [-1.1, 1.09, 32.45], [-3.99, 0.33, 32.49], [-2.24, -1.7, 32.43], [-0.87, -0.61, 31.45], [-7.46, -4.42, 31.16], [-7.21, -6.06, 30.35], [-2.42, 7.59, 30.36], [-2.41, -0.11, 30.38], [-2.8, 1.57, 30.13], [-7.47, 3.17, 45.26], [-5.83, 2.65, 45.17], [-8.74, 2.01, 45.17], [-6.89, -0.02, 45.17], [-5.59, 1.0, 44.37], [-7.47, -4.42, 44.08], [-4.41, 2.0, 43.09], [-5.31, -0.51, 43.09], [-7.04, 1.52, 43.09], [-7.47, 3.17, 42.23], [-5.59, 1.0, 41.75], [-8.61, 2.18, 40.94], [-7.75, 4.66, 40.94], [-6.04, 2.68, 40.94], [-8.4, 0.46, 40.15], [-7.47, 3.17, 39.62], [-7.26, 1.45, 38.83], [-7.18, -5.9, 38.83], [-5.14, -0.67, 38.83], [-5.59, 1.0, 38.03], [-4.65, 3.71, 37.51], [-6.73, 0.02, 36.71], [-5.87, 2.49, 36.71], [-4.16, 0.51, 36.71], [-7.46, 3.17, 35.92], [-5.59, 1.0, 35.39], [-6.32, 4.16, 34.6], [-7.18, 1.69, 34.6], [-8.89, 3.67, 34.6], [-8.39, 0.47, 33.78], [-7.47, 3.18, 33.28], [-5.8, 2.73, 32.49], [-8.69, 1.97, 32.47], [-6.98, -0.04, 32.49], [-5.59, 1.0, 31.5], [-4.66, 3.71, 31.18], [-4.43, 2.07, 30.42], [-5.25, -0.53, 30.42], [-7.09, 1.48, 30.41], [-7.47, 3.13, 30.08]], "relaxed_positions_A": [[-5.64, -1.08, 6.58], [-3.76, -2.17, 7.74], [-3.76, -2.17, 10.18], [-5.64, -1.08, 11.34], [-3.76, -2.17, 14.6], [-5.64, -1.08, 15.76], [-5.64, -1.08, 18.19], [-3.76, -2.17, 19.35], [-5.64, -1.08, 22.61], [-3.76, -2.17, 23.78], [-3.74, -2.19, 26.21], [-5.69, -1.14, 27.35], [-7.52, 2.17, 6.58], [-5.64, 1.09, 7.74], [-5.64, 1.08, 10.18], [-7.52, 2.17, 11.34], [-5.64, 1.08, 14.6], [-7.52, 2.17, 15.76], [-7.52, 2.17, 18.19], [-5.64, 1.08, 19.35], [-7.52, 2.17, 22.61], [-5.64, 1.08, 23.8], [-5.63, 1.09, 26.27], [-7.52, 2.24, 27.35], [-3.76, 2.17, 6.58], [-1.88, 1.09, 7.74], [-1.88, 1.08, 10.18], [-3.76, 2.17, 11.34], [-1.88, 1.08, 14.6], [-3.76, 2.17, 15.76], [-3.76, 2.17, 18.19], [-1.88, 1.08, 19.35], [-3.76, 2.17, 22.61], [-1.88, 1.08, 23.75], [-1.84, 1.04, 26.17], [-3.69, 2.15, 27.34], [-5.64, 5.43, 6.58], [-3.76, 4.34, 7.74], [-3.76, 4.34, 10.18], [-5.64, 5.42, 11.34], [-3.76, 4.34, 14.6], [-5.64, 5.42, 15.76], [-5.64, 5.42, 18.19], [-3.76, 4.34, 19.35], [-5.64, 5.42, 22.61], [-3.76, 4.33, 23.78], [-3.75, 4.37, 26.21], [-5.63, 5.42, 27.38], [-7.52, -4.34, 6.58], [-7.52, 4.34, 7.74], [-7.51, 4.34, 10.18], [-7.52, -4.34, 11.34], [-7.52, 4.34, 14.6], [-7.52, -4.34, 15.76], [-7.52, -4.34, 18.19], [-7.52, 4.34, 19.35], [-7.52, -4.34, 22.61], [-7.51, 4.34, 23.75], [-7.5, 4.4, 26.17], [-7.52, -4.34, 27.34], [-1.88, 5.43, 6.58], [-7.52, -2.17, 7.74], [-7.51, -2.17, 10.18], [-1.88, 5.42, 11.34], [-7.52, -2.17, 14.6], [-1.88, 5.42, 15.76], [-1.88, 5.42, 18.19], [-7.52, -2.17, 19.35], [-1.88, 5.42, 22.61], [-7.52, -2.17, 23.75], [-7.58, -2.19, 26.17], [-1.88, 5.43, 27.38], [-1.88, -1.08, 6.58], [-1.88, 7.6, 7.74], [-1.88, 7.59, 10.18], [-1.88, -1.08, 11.34], [-1.88, 7.59, 14.6], [-1.88, -1.08, 15.76], [-1.88, -1.08, 18.19], [-1.88, 7.59, 19.35], [-1.88, -1.08, 22.61], [-1.87, 7.6, 23.78], [-1.91, 7.58, 26.22], [-1.88, -1.09, 27.38], [-6.53, -1.71, 45.27], [-4.89, -2.23, 45.17], [-7.8, -2.87, 45.17], [-5.95, -4.91, 45.17], [-4.65, -3.88, 44.37], [-8.4, 0.46, 44.09], [-3.47, -2.88, 43.09], [-6.25, 4.37, 43.09], [-6.09, -3.36, 43.09], [-6.52, -1.71, 42.23], [-4.65, -3.88, 41.76], [-7.67, -2.7, 40.95], [-6.81, -0.23, 40.95], [-5.1, -2.2, 40.95], [-7.46, -4.42, 40.15], [-6.52, -1.71, 39.63], [-6.32, -3.43, 38.83], [-8.12, -1.02, 38.83], [-6.07, 4.21, 38.83], [-4.65, -3.88, 38.04], [-3.71, -1.17, 37.51], [-5.79, -4.87, 36.72], [-4.93, -2.39, 36.72], [-5.1, 5.39, 36.72], [-6.52, -1.71, 35.92], [-4.65, -3.88, 35.39], [-5.38, -0.72, 34.6], [-6.24, -3.19, 34.6], [-7.95, -1.21, 34.6], [-7.46, -4.42, 33.78], [-6.53, -1.72, 33.3], [-4.87, -2.16, 32.47], [-7.75, -2.92, 32.45], [-6.02, -4.92, 32.45], [-4.66, -3.87, 31.44], [-3.71, -1.16, 31.18], [-3.48, -2.8, 30.37], [-6.21, 4.31, 30.37], [-6.16, -3.38, 30.35], [-6.5, -1.69, 30.16], [-3.71, 6.43, 45.27], [-2.07, 5.9, 45.17], [-4.98, 5.27, 45.17], [-3.13, 3.23, 45.17], [-1.83, 4.26, 44.37], [-3.71, -1.16, 44.09], [-8.17, -1.26, 43.09], [-1.55, 2.75, 43.09], [-3.28, 4.78, 43.09], [-3.71, 6.43, 42.23], [-1.83, 4.26, 41.76], [-4.85, 5.44, 40.95], [-3.99, 7.91, 40.95], [-2.28, 5.93, 40.95], [-4.65, 3.72, 40.15], [-3.71, 6.43, 39.63], [-3.5, 4.71, 38.83], [-3.42, -2.65, 38.83], [-1.38, 2.58, 38.83], [-1.83, 4.26, 38.04], [-8.4, 0.46, 37.51], [-2.97, 3.27, 36.72], [-2.11, 5.74, 36.72], [-7.92, -2.74, 36.72], [-3.71, 6.43, 35.92], [-1.83, 4.26, 35.39], [-2.57, 7.42, 34.6], [-3.42, 4.94, 34.6], [-5.13, 6.92, 34.6], [-4.64, 3.69, 33.79], [-3.71, 6.43, 33.36], [-2.1, 5.97, 32.41], [-4.9, 5.26, 32.42], [-3.2, 3.2, 32.47], [-1.83, 4.24, 31.44], [-8.39, 0.46, 31.18], [-8.14, -1.18, 30.37], [-1.5, 2.7, 30.35], [-3.35, 4.73, 30.37], [-3.7, 6.43, 30.57], [-2.77, 1.55, 45.27], [-1.13, 1.02, 45.17], [-4.04, 0.39, 45.17], [-2.19, -1.65, 45.17], [-0.89, -0.62, 44.37], [-4.65, 3.72, 44.09], [-7.23, -6.14, 43.09], [-2.49, 7.63, 43.09], [-2.34, -0.1, 43.09], [-2.77, 1.55, 42.23], [-0.89, -0.62, 41.76], [-3.91, 0.56, 40.95], [-3.05, 3.03, 40.95], [-1.34, 1.05, 40.95], [-3.71, -1.17, 40.15], [-2.77, 1.55, 39.63], [-2.57, -0.18, 38.83], [-4.36, 2.23, 38.83], [-2.32, 7.46, 38.83], [-0.89, -0.62, 38.04], [-7.46, -4.42, 37.51], [-2.03, -1.61, 36.72], [-1.17, 0.86, 36.72], [-8.85, 2.14, 36.72], [-2.77, 1.55, 35.92], [-0.89, -0.62, 35.39], [-1.63, 2.54, 34.6], [-2.48, 0.06, 34.6], [-4.19, 2.04, 34.6], [-3.73, -1.16, 33.79], [-2.76, 1.54, 33.31], [-1.1, 1.09, 32.45], [-3.98, 0.33, 32.49], [-2.24, -1.72, 32.42], [-0.87, -0.61, 31.44], [-7.46, -4.42, 31.17], [-7.21, -6.06, 30.35], [-2.42, 7.59, 30.37], [-2.41, -0.12, 30.38], [-2.79, 1.56, 30.21], [-7.47, 3.17, 45.27], [-5.82, 2.65, 45.17], [-8.74, 2.02, 45.17], [-6.89, -0.02, 45.17], [-5.59, 1.01, 44.37], [-7.46, -4.42, 44.09], [-4.41, 2.0, 43.09], [-5.31, -0.51, 43.09], [-7.03, 1.52, 43.09], [-7.46, 3.17, 42.23], [-5.58, 1.0, 41.76], [-8.61, 2.18, 40.95], [-7.75, 4.66, 40.95], [-6.04, 2.68, 40.95], [-8.4, 0.46, 40.15], [-7.46, 3.17, 39.63], [-7.26, 1.45, 38.83], [-7.18, -5.9, 38.83], [-5.13, -0.67, 38.83], [-5.58, 1.0, 38.04], [-4.65, 3.72, 37.51], [-6.73, 0.02, 36.72], [-5.87, 2.49, 36.72], [-4.16, 0.51, 36.72], [-7.46, 3.17, 35.92], [-5.58, 1.0, 35.39], [-6.32, 4.16, 34.6], [-7.18, 1.69, 34.6], [-8.89, 3.67, 34.6], [-8.39, 0.48, 33.79], [-7.47, 3.18, 33.3], [-5.8, 2.73, 32.49], [-8.69, 1.97, 32.47], [-6.98, -0.05, 32.48], [-5.59, 1.0, 31.5], [-4.66, 3.71, 31.18], [-4.43, 2.06, 30.41], [-5.24, -0.53, 30.41], [-7.08, 1.48, 30.4], [-7.46, 3.14, 30.13]], "largest_force_eV_per_A": 0.065}, "notes_on_the_results": {"warnings": ["In the slab of Al₂O₃, the elements' potentials have shifted from the bulk's by amounts that differ by 0.30 eV, and their mean places its edges."]}, "run_times": ["structure search with the learned potential PET-MAD and D3 (244 atoms): 672 s on 16 vCPUs (AMD EPYC).", "r²SCAN+rVV10 potentials and edges of a bulk crystal in our DFT code, 2 runs (8 to 10 atoms): 7 to 8 s each on 16 vCPUs (AMD EPYC, Intel Xeon).", "HSE06 band edges of a bulk crystal in our DFT code, 2 runs (8 to 10 atoms): 7 to 20 s each on 16 vCPUs (AMD EPYC, Intel Xeon).", "r²SCAN+rVV10 relaxation of a slab in our DFT code, 3 runs (84 to 244 atoms): 70 to 2,919 s each on 16 vCPUs (AMD EPYC, Intel Xeon).", "r²SCAN+rVV10 single point of a slab in our DFT code (244 atoms): 342 s on 60 vCPUs (AMD EPYC).", "r²SCAN+rVV10 single point of a slab in our DFT code, 2 runs (84 to 160 atoms): 62 to 90 s each on 16 vCPUs (AMD EPYC)."]}